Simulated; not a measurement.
{"property": "segregation of a dopant, solute or vacancy to a planar fault", "host": "InSb", "host_structure": "zinc-blende", "fault": "intrinsic stacking fault on (1 1 1)", "guest": "Ca on a site of In, at a charge of −1", "series": ["Guests on sites of In at the intrinsic stacking fault on (1 1 1) in zinc-blende InSb"], "definition": "A segregation energy is that of the cell with the guest at a site, less that with it at the reference, 8.1 Å from the fault's middle. A negative one means that the fault binds the guest. The cell has a uniform background of opposite charge, and no free carriers. The record is for this charge alone, which needn't be the stable one. The fault is polar: in r²SCAN an electron's potential energy steps by +0.004 eV across it, as the height rises towards the cation face. So a negative guest lies 0.004 eV higher anywhere above the fault, until free carriers screen the step. Its energies are shifted to count from the crystal on the other side, with the repeated cell's own field taken out. Every method takes r²SCAN's step, so they agree more than they otherwise would. ", "method": "r²SCAN in VASP 6.6.1, with plane waves and PAW, in a fixed periodic cell of 120 sites, in which the faults lie 19 Å apart and the guest 16.1 Å from its images. The learned potential PET-MAD, which knows no charge, relaxed 20 starts, with the guest or its neighbours pushed off each site. r²SCAN relaxed every atom, from each ideal site, shaken and without symmetry. It took the PAW files Sb_GW, In and Ca_sv, and our own optimiser moved the atoms. Any Bader charges are critic2's, on VASP's grid, and any moments are within the PAW spheres. The plane waves had a cutoff of 350 eV, with Gaussian smearing of 0.01 eV, and energies are taken to zero width. The k-mesh was 2×2×1, shifted off Γ. Each final structure was run with and without spin, unless it had closed shells and a gap of over 0.4 eV, and the lower state kept. HSE06 and PBEsol repeated the main sites as single points on r²SCAN's structures, at 350 and 350 eV. The structures were scaled by 0.996 for PBEsol, which brings the pure host to that functional's own volume. HSE06 began from r²SCAN's spin, at the one k-point (¼, ¼, ¼) and with a coarser grid for the orbitals, and its energies add r²SCAN's change from those to its own mesh and grid. There is no spin–orbit coupling, and no vibration or temperature. Neighbours are listed out to 3.47 Å, or to 1.22 times the nearest one's distance if that is more. The clean fault's and the perfect crystal's values are from smaller cells, with their own meshes and cutoffs. VASP's warning BRMIX is harmless where it comes from starting a charged cell with neutral atoms' densities.", "known_errors": "No segregation energy has been checked against a measurement. Wider or longer cells moved ten guests' energies by 0.003 eV (3%) on average, and at most by 0.019. A search with about three times the starts, and harder shakes, changed one of 32 cases drawn at random by over 0.01 eV: an interstitial H, by 0.08. None of those guests had a lone pair. Any checks and tests that are quoted were made in another program, our DFT code, on like cells. On 33 cases in semiconductors, the two programs' segregation energies differed on average by 0.005 eV (2%) in r²SCAN and 0.004 (2%) in HSE06, and at most by 0.04 of 1.5 eV.", "segregation_energy_on_the_site_nearest_the_fault's_middle_eV": {"r2SCAN": -0.087, "HSE06": -0.08, "PBEsol": -0.088}, "agreement": "The methods agree on the sign. They span 0.008, or 9% of their mean size.", "sites": [{"height_ang": 0.48, "segregation_energy_eV": {"r2SCAN": -0.087, "HSE06": -0.08, "PBEsol": -0.088}, "r2SCAN": {"without_the_guest": {"stacking": "hexagonal", "neighbours_ang": "3 Sb at 2.844, 1 Sb at 2.854"}, "neighbours_ang": "3 Sb at 3.011, 1 Sb at 3.021", "move_off_the_site_ang": 0.03, "bader_charge_e": 1.4, "gap_on_a_mesh_that_misses_the_band_edges_eV": 1.22}}, {"height_ang": -3.33, "segregation_energy_eV": {"r2SCAN": -0.058, "HSE06": -0.056, "PBEsol": -0.063}, "r2SCAN": {"without_the_guest": {"stacking": "hexagonal", "neighbours_ang": "3 Sb at 2.843, 1 Sb at 2.855"}, "neighbours_ang": "4 Sb at 3.005", "move_off_the_site_ang": 0.01, "bader_charge_e": 1.4, "gap_on_a_mesh_that_misses_the_band_edges_eV": 1.23}}, {"height_ang": 4.28, "segregation_energy_eV": {"r2SCAN": -0.039}, "r2SCAN": {"without_the_guest": {"stacking": "cubic", "neighbours_ang": "4 Sb at 2.843"}, "neighbours_ang": "3 Sb at 3.006, 1 Sb at 3.024", "move_off_the_site_ang": 0.06, "bader_charge_e": 1.4, "gap_on_a_mesh_that_misses_the_band_edges_eV": 1.21}}, {"height_ang": -7.12, "segregation_energy_eV": {"r2SCAN": 0.009}, "r2SCAN": {"without_the_guest": {"stacking": "cubic", "neighbours_ang": "4 Sb at 2.842"}, "neighbours_ang": "4 Sb at 3.001", "move_off_the_site_ang": 0.0, "bader_charge_e": 1.4, "gap_on_a_mesh_that_misses_the_band_edges_eV": 1.23}}, {"height_ang": 8.07, "role": "the reference", "stands_at_eV": 0.004, "r2SCAN": {"without_the_guest": {"stacking": "cubic", "neighbours_ang": "4 Sb at 2.842"}, "neighbours_ang": "4 Sb at 3.003", "move_off_the_site_ang": 0.01, "bader_charge_e": 1.4, "gap_on_a_mesh_that_misses_the_band_edges_eV": 1.21}}], "clean_fault_r2SCAN": {"energy_mJ_per_m2": 34.8, "expansion_along_the_normal_ang": 0.02, "volume_for_each_site_ang3": 35.42}, "perfect_crystal_r2SCAN": {"space_group": "F-43m (216)", "unstrained_cell_to_which_the_indices_refer": {"a_ang": 6.566, "b_ang": 6.566, "c_ang": 6.566, "alpha": 90.0, "beta": 90.0, "gamma": 90.0}, "bulk_modulus_at_fixed_shape_and_sites_GPa": 43, "unstrained_gap_on_its_own_denser_mesh_eV": 0.0}, "structures_r2SCAN": {"about": "The atoms are those nearest the guest, in Å from it, with z along the fault's normal.", "cell_ang": [[13.928, -8.041, 0.0], [0.0, 16.083, 0.0], [0.0, 0.0, 18.974]], "at_a_height_of_0.48_ang": ["Ca 0.000 0.000 0.000", "Sb -2.463 -1.428 -0.978", "Sb 0.006 2.848 -0.978", "Sb 2.467 -1.423 -0.975", "Sb 0.007 -0.002 3.021", "Sb 0.006 -0.002 -4.656", "In -2.366 -1.371 -3.785", "In 0.006 2.738 -3.784", "In 2.378 -1.371 -3.782", "In -4.685 -0.045 0.012", "In -2.302 4.081 0.012", "In -2.376 -4.043 0.013", "In 2.313 4.080 0.013", "In 4.693 -0.045 0.013", "In 2.386 -4.040 0.013", "In -2.303 -1.335 3.889", "In 0.006 2.667 3.889", "In 2.318 -1.336 3.890"], "at_the_reference": ["Ca 0.000 0.000 0.000", "Sb 0.007 -2.829 -1.005", "Sb -2.447 1.416 -1.008", "Sb 2.453 1.411 -1.005", "Sb 0.008 -0.001 3.006", "In -4.675 0.035 -0.029", "In -2.302 -4.071 -0.029", "In -2.308 -1.337 3.843", "In -2.365 4.037 -0.029", "In 2.377 4.033 -0.029", "In 0.007 2.673 3.843", "In 2.317 -4.071 -0.028", "In 4.686 0.035 -0.029", "In 2.324 -1.338 3.844", "In -2.369 1.372 -3.807", "In 0.007 -2.743 -3.805", "In 2.382 1.371 -3.804"]}, "run_times": ["r²SCAN relaxation of the perfect crystal, in VASP (2 atoms): 174 s on 16 vCPUs (AMD EPYC).", "r²SCAN relaxation of a fault, with single points of it and of the perfect crystal, in VASP, 2 runs (10 to 28 atoms): 151 to 492 s each on 32 vCPUs (Intel Xeon).", "a search of a guest's sites and forms on the learned potential PET-MAD (120 atoms): 66 s on 16 vCPUs (AMD EPYC).", "r²SCAN runs of the wide cell without a guest, in VASP, 2 runs (120 atoms): 361 to 1,441 s each on 32 vCPUs (AMD EPYC).", "r²SCAN relaxation and single point of a guest at one site, in VASP, 5 runs (120 atoms): 800 to 1,413 s each on 32 vCPUs (AMD EPYC, Intel Xeon).", "HSE06 single points on r²SCAN's structures, in VASP, 3 runs (120 atoms): 1,466 to 1,662 s each on 32 vCPUs (AMD EPYC).", "PBEsol search for the perfect crystal's volume, in VASP (2 atoms): 21 s on 16 vCPUs (Intel Xeon).", "PBEsol single points on r²SCAN's structures, in VASP, 3 runs (120 atoms): 212 to 423 s each on 32 vCPUs (AMD EPYC, Intel Xeon)."]}